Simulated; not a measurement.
{"series": "Local modes of P_i in zinc-blende GaP, by charge", "what_changes": "the charge", "about": "These values are gathered from the members' own records, and the series may have further members that aren't given here. A pair of members is compared in the methods that have both. The methods disagree on it if two put it in opposite orders, each by more than any stated margin, and it's otherwise too close to tell if one is within that margin. Signs are counted likewise. A percentage is null where the mean size is within the margin. Agreement between methods doesn't show that they're right.", "quantities": [{"quantity": "the harmonic wavenumber of the highest local vibrational mode of the defect's light atoms and their neighbours, in cm⁻¹", "methods_and_checks": ["Plane-wave PAW DFT in VASP, by finite displacements, in cells of 64 to 224 sites. Each method relaxes the defect itself, on one fixed lattice. A mode counts as local only outside the host's phonon bands, so a defect with none may still vibrate faster than one whose mode lies in a gap between them. Another method's value is for the mode that is highest in r²SCAN, though it may not be that method's own highest. It's r²SCAN's value times their ratio, which may be from a smaller cell or fewer k-points. A small v is a vacancy. For modes of heavier atoms, r²SCAN passed a check against 45 measured lines in semiconductors, with none in an oxide. It found no mode for one. Its harmonic values of the rest were 2.0% off on average and 9% at worst, and its changes between defects in one host were 8% off, with the right sign in 269 of the 270 that were over 3%. HSE06 was about 2% off, and PBEsol and RPBE 3 to 4% too low."], "members": [{"member": "-1", "note": "In r²SCAN it lies 36% above the host's phonon bands. The light atom with the largest share is P (48%), which is nearest to P at 2.12 Å and Ga at 2.24 Å.", "r²SCAN": 542.0, "HSE06": 541.0}, {"member": "0", "note": "In r²SCAN it lies 42% above the host's phonon bands. The light atom with the largest share is P (51%), which is nearest to P at 2.10 Å and Ga at 2.22 Å.", "r²SCAN": 565.0, "HSE06": 568.0, "PBEsol": 519.0, "RPBE": 530.0}, {"member": "+1", "note": "In r²SCAN it lies 21% above the host's phonon bands. The light atom with the largest share is P (50%), which is nearest to P at 2.19 Å and P at 2.19 Å.", "r²SCAN": 482.0, "HSE06": 498.0, "PBEsol": 468.0, "RPBE": 480.0}], "agreement": {"margin": 10.0, "all methods": {"on_each_member's_sign": {"agree": 3, "disagree": 0}, "on_each_pair's_order": {"agree": 3, "disagree": 0}}, "HSE06 against r²SCAN": {"on_each_member's_sign": {"agree": 3, "disagree": 0}, "on_each_pair's_order": {"agree": 3, "disagree": 0}, "mean_difference": 6.0, "mean_absolute_difference_as_percent_of_the_mean_size": 1.3, "mean_absolute_difference_in_changes_between_members_as_percent_of_their_mean_size": 20.5}, "PBEsol against r²SCAN": {"on_each_member's_sign": {"agree": 2, "disagree": 0}, "on_each_pair's_order": {"agree": 1, "disagree": 0}, "mean_difference": -30.0, "mean_absolute_difference_as_percent_of_the_mean_size": 5.7, "mean_absolute_difference_in_changes_between_members_as_percent_of_their_mean_size": 38.6}, "RPBE against r²SCAN": {"on_each_member's_sign": {"agree": 2, "disagree": 0}, "on_each_pair's_order": {"agree": 1, "disagree": 0}, "mean_difference": -18.5, "mean_absolute_difference_as_percent_of_the_mean_size": 3.5, "mean_absolute_difference_in_changes_between_members_as_percent_of_their_mean_size": 39.8}}}]}